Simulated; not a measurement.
{"series": "Adsorption of H on bixbyite Y₂O₃(111)", "what_changes": "how the surface is ended", "about": "These values are gathered from the members' own records, and the series may have further members that aren't given here. A pair of members is compared in the methods that have both. The methods disagree on it if two put it in opposite orders, each by more than any stated margin, and it's otherwise too close to tell if one is within that margin. Signs are counted likewise. A percentage is null where the mean size is within the margin. Agreement between methods doesn't show that they're right.", "quantities": [{"quantity": "adsorption energy, in eV", "methods_and_checks": ["Plane-wave PAW DFT, with one adsorbate in a periodic slab's cell. A learned potential proposed the poses, r²SCAN+rVV10 relaxed the best, and the other functionals took its lowest structure, which they relaxed again on metals and left as it was elsewhere, so another form may be lower in them. Each value is for the lowest structure found in which the adsorbate stays whole, counted from the clean slab and the free adsorbate, and is negative for binding. A member that reacted in every start, or in effect in its lowest structure, is missing. Reactions weren't searched for and no barrier was calculated, so a member with no remark on a lower product may be only metastable too. Members can also differ in their cell, as each one's coverage shows, and unlike surfaces in their slab's thickness and in how fully they're ended."], "members": [{"member": "bare bixbyite Y₂O₃(111)", "note": "0.5 per nm²; H bonded to the surface's O at 0.96 Å; its class is unchecked against measurements; its own record has a doubt", "r²SCAN+rVV10": -2.05, "rev-vdW-DF2": -2.05, "RPBE-D3": -1.81, "HSE06-D3": -2.01, "ωB97M-V": -1.82}, {"member": "fluorinated bixbyite Y₂O₃(111), with 3.1 bridging F per nm²", "note": "0.5 per nm²; H bonded to the surface's O at 0.96 Å; its class is unchecked against measurements", "r²SCAN+rVV10": -1.27, "rev-vdW-DF2": -1.3, "RPBE-D3": -1.16, "HSE06-D3": -1.27, "ωB97M-V": -0.97}, {"member": "fluorinated bixbyite Y₂O₃(111), with 9.3 F per nm²", "note": "0.5 per nm²; H bonded to the surface's O at 0.96 Å; on a denser k-mesh than usual; this state may have a partly filled band, so its energy may depend more than usual on the coverage; its class is unchecked against measurements; its own record has a doubt", "rev-vdW-DF2": -1.08, "RPBE-D3": -0.76}, {"member": "hydroxylated bixbyite Y₂O₃(111), with 3.1 bridging OH per nm²", "note": "0.5 per nm²; H bonded to the surface's O at 0.96 Å; its class is unchecked against measurements", "r²SCAN+rVV10": -1.52, "rev-vdW-DF2": -1.58, "RPBE-D3": -1.36, "HSE06-D3": -1.48}]}]}